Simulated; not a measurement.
{"series": "Single impacts of Ar at 35 eV on amorphous Si₃N₄, along the normal, aimed at a point 0.1 Å from the middle of the widest gap between the top atoms", "what_changes": "the surface's ending or coverage, and with it the atoms at the aim", "about": "These values are gathered from the members' own records, and the series may have further members that aren't given here. A pair of members is compared in the methods that have both. The methods disagree on it if two put it in opposite orders, each by more than any stated margin, and it's otherwise too close to tell if one is within that margin. Signs are counted likewise. A percentage is null where the mean size is within the margin. Agreement between methods doesn't show that they're right.", "quantities": [{"quantity": "the share of its energy that the projectile takes away, in %", "methods_and_checks": ["Each value is from one trajectory of a neutral atom into a slab at rest, by Born–Oppenheimer dynamics in VASP in the functional that is named. It hasn't been checked against measurements. The periodic cells are small, which can change what leaves and the damage. Such cells were tested against much larger ones with Ar, on a learned potential. Where either cell lost an atom off its top, both lost as many in about 70%. The counts of broken bonds differed by 28% of their mean. Bonds are judged by distance."], "members": [{"member": "a rearranged form of amorphous Si₃N₄ with F and NH", "note": "In r²SCAN: The Ar is reflected, and keeps 3.00 eV (8.6% of its energy). Nothing else leaves within 287 fs. The impact reaches the slab's back, so the slab wasn't relaxed. Its own record lists a doubt.", "r²SCAN": 8.6}, {"member": "a rearranged form of amorphous Si₃N₄ with NH₂ and NH", "note": "In r²SCAN: The Ar is reflected, and keeps 2.29 eV (6.5% of its energy). Nothing else leaves within 354 fs. The impact reaches the slab's back, so the slab wasn't relaxed. Its own record lists a doubt.", "r²SCAN": 6.5}]}, {"quantity": "the projectile's greatest depth beneath the top layer of Si atoms, in Å", "methods_and_checks": ["Each value is from one trajectory of a neutral atom into a slab at rest, by Born–Oppenheimer dynamics in VASP in the functional that is named. It hasn't been checked against measurements. That layer's height is the one above which the slab at rest has about one such atom per 30 Å²."], "members": [{"member": "a rearranged form of amorphous Si₃N₄ with F and NH", "note": "Its highest Si, which is bonded to 3 N and 1 F, lies 0.5 Å above that layer, and its highest atom of any kind 2.0 Å. Its own record lists a doubt.", "r²SCAN": 1.7}, {"member": "a rearranged form of amorphous Si₃N₄ with NH₂ and NH", "note": "Its highest Si, which is bonded to 4 N, lies 1.3 Å above that layer, and its highest atom of any kind 3.6 Å. Its own record lists a doubt.", "r²SCAN": 1.36}]}, {"quantity": "the greatest kinetic energy of any of the slab's atoms, in eV", "methods_and_checks": ["Each value is from one trajectory of a neutral atom into a slab at rest, by Born–Oppenheimer dynamics in VASP in the functional that is named. It hasn't been checked against measurements."], "members": [{"member": "a rearranged form of amorphous Si₃N₄ with F and NH", "note": "Its own record lists a doubt.", "r²SCAN": 12.39}, {"member": "a rearranged form of amorphous Si₃N₄ with NH₂ and NH", "note": "Its own record lists a doubt.", "r²SCAN": 12.34}]}, {"quantity": "the potential energy at the step with the greatest force on the projectile, in eV", "methods_and_checks": ["Single points in VASP on structures from one r²SCAN trajectory for each member, counted from the slab at rest and the projectile far away. All the methods share those structures, and what an impact leaves is partly chance, so their agreement doesn't make a jump between members a trend. No such energy has been checked against a measurement."], "members": [{"member": "a rearranged form of amorphous Si₃N₄ with F and NH", "note": "Its own record lists a doubt.", "r²SCAN": 11.12, "r²SCAN+rVV10": 10.92, "PBEsol": 10.34, "RPBE": 11.41}, {"member": "a rearranged form of amorphous Si₃N₄ with NH₂ and NH", "note": "Its own record lists a doubt.", "r²SCAN": 12.24, "r²SCAN+rVV10": 12.05, "PBEsol": 11.48, "RPBE": 12.71, "HSE06": 12.28}], "agreement": {"margin": 0.2, "all methods": {"on_each_member's_sign": {"agree": 2, "disagree": 0}, "on_each_pair's_order": {"agree": 1, "disagree": 0}}, "r²SCAN+rVV10 against r²SCAN": {"on_each_member's_sign": {"agree": 2, "disagree": 0}, "on_each_pair's_order": {"agree": 1, "disagree": 0}, "mean_difference": -0.195, "mean_absolute_difference_as_percent_of_the_mean_size": 1.7, "mean_absolute_difference_in_changes_between_members_as_percent_of_their_mean_size": 0.9}, "PBEsol against r²SCAN": {"on_each_member's_sign": {"agree": 2, "disagree": 0}, "on_each_pair's_order": {"agree": 1, "disagree": 0}, "mean_difference": -0.77, "mean_absolute_difference_as_percent_of_the_mean_size": 6.6, "mean_absolute_difference_in_changes_between_members_as_percent_of_their_mean_size": 1.8}, "RPBE against r²SCAN": {"on_each_member's_sign": {"agree": 2, "disagree": 0}, "on_each_pair's_order": {"agree": 1, "disagree": 0}, "mean_difference": 0.38, "mean_absolute_difference_as_percent_of_the_mean_size": 3.3, "mean_absolute_difference_in_changes_between_members_as_percent_of_their_mean_size": 16.1}}}]}